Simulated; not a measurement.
{"material": "amorphous Ge₂₁As₉Te₄₇.₆Se₂₂.₄", "family": "chalcogenide glasses", "design": {"Ge": 21, "As": 9, "Sb": 0, "Si": 0, "Ga": 0, "chalcogens": {"Te": 68, "Se": 32}}, "nominal_atomic_percent": {"Ge": 21, "As": 9, "Te": 47.6, "Se": 22.4}, "method": "One small cell of this glass, which a learned potential quenched from the melt. r²SCAN-D3 in the DFT code relaxed the atoms without spin, in a cell whose volume the potential had set, and HSE06 was run on the result. A gap lies between a cell's highest filled and lowest empty levels at Γ. The gap without tail states leaves about four orbitals per hundred atoms out of each band. The formation energy is from the elements' crystals, with no correction. The quench is many orders of magnitude faster than any real melt's, and the glass has no hydrogen or pores, so a deposited film may be denser or lighter. This composition may crystallise or unmix when it is really melted. In tests r²SCAN-D3 lowered the potential's resting cells by 20 to 75 meV/atom, so the potential's structures are approximate.", "check_against_measurements": "None of these values has been checked against measurements.", "atoms_in_the_cell": {"As": 6, "Ge": 17, "Se": 18, "Te": 38}, "shows_crystalline_order": false, "formation_energy_ev_per_atom": 0.006, "r2scan_gap_ev": 0.19, "r2scan_gap_without_tail_states_ev": 0.965, "hse06_gap_ev": 0.315, "hse06_gap_without_tail_states_ev": 1.325, "relaxation": {"converged": true, "steps": 9, "energy_change_ev": -1.889, "largest_force_left_ev_per_angstrom": 0.045}, "structure_from_the_learned_potential": {"cubic_cell_side_angstrom": 13.895, "positions_angstrom": {"As": [[12.089, 7.696, 3.459], [9.646, 1.48, 7.123], [10.925, 10.765, 10.947], [3.313, 3.247, 2.396], [9.423, 11.996, 0.365], [12.868, 0.096, 6.408]], "Ge": [[10.697, 8.366, 10.343], [12.278, 5.642, 4.874], [6.305, 13.605, 5.512], [12.961, 3.749, 8.256], [6.89, 3.29, 10.8], [9.58, 5.668, 8.346], [3.287, 2.721, 9.902], [4.895, 6.014, 3.437], [7.679, 9.758, 11.917], [8.573, 8.958, 2.244], [12.945, 7.307, 10.125], [7.974, 1.178, 2.522], [8.65, 2.276, 13.569], [2.976, 0.939, 7.294], [0.855, 12.583, 0.922], [8.385, 6.648, 4.416], [13.804, 5.217, 1.71]], "Se": [[8.039, 4.339, 12.6], [11.165, 4.717, 9.829], [6.261, 6.15, 5.37], [4.683, 3.034, 11.781], [11.089, 1.23, 5.209], [2.939, 4.876, 4.152], [7.264, 10.925, 0.075], [8.888, 8.932, 4.75], [6.807, 0.964, 0.424], [2.447, 0.506, 9.577], [8.646, 6.491, 2.077], [13.071, 3.84, 3.499], [8.648, 11.276, 10.35], [1.451, 10.283, 1.12], [0.42, 7.366, 2.651], [9.639, 8.05, 8.222], [7.715, 1.186, 10.199], [4.096, 12.989, 6.318]], "Te": [[12.196, 11.105, 8.669], [13.783, 6.03, 6.91], [9.123, 7.628, 12.278], [12.56, 1.473, 13.134], [8.306, 13.07, 7.104], [4.662, 8.188, 2.037], [4.828, 10.725, 9.211], [0.696, 10.943, 4.493], [0.426, 9.539, 9.363], [6.406, 9.804, 7.156], [10.841, 9.916, 1.094], [2.177, 10.003, 12.586], [4.555, 9.752, 5.056], [3.084, 0.001, 0.629], [3.82, 6.596, 7.785], [9.168, 12.718, 2.994], [0.897, 1.876, 6.0], [13.438, 7.539, 12.737], [11.973, 5.44, 13.746], [5.401, 8.75, 11.105], [11.72, 0.851, 8.71], [1.078, 4.145, 10.3], [13.361, 13.03, 3.052], [3.835, 12.264, 12.432], [9.92, 2.798, 1.85], [5.707, 4.3, 1.609], [13.38, 12.841, 12.596], [6.484, 11.972, 3.455], [7.065, 5.053, 8.866], [4.507, 3.022, 7.604], [5.284, 6.703, 13.684], [9.89, 4.847, 5.741], [6.485, 2.095, 4.484], [2.706, 6.53, 10.294], [1.959, 4.275, 0.402], [10.034, 1.114, 11.724], [2.38, 8.467, 6.279], [12.388, 9.571, 5.329]]}}, "structure_relaxed_by_dft": {"cubic_cell_side_angstrom": 13.895, "positions_angstrom": {"As": [[11.999, 7.807, 3.384], [9.366, 1.35, 7.015], [10.959, 10.652, 10.937], [3.204, 3.265, 2.674], [9.566, 11.904, 0.409], [12.735, 0.082, 6.334]], "Ge": [[10.762, 8.255, 10.332], [12.21, 5.82, 4.968], [6.209, 13.381, 5.416], [13.004, 3.795, 8.275], [6.995, 3.301, 10.744], [9.518, 5.716, 8.353], [3.405, 2.658, 9.774], [4.97, 5.999, 3.202], [7.749, 9.827, 11.75], [8.511, 8.811, 2.172], [12.975, 7.099, 10.278], [7.936, 1.075, 2.491], [8.735, 2.138, 13.526], [2.981, 0.907, 7.228], [0.866, 12.655, 0.944], [8.387, 6.538, 4.412], [13.762, 5.242, 1.863]], "Se": [[7.987, 4.218, 12.712], [10.942, 4.544, 9.783], [6.266, 5.886, 5.216], [4.731, 3.261, 11.619], [11.007, 1.283, 5.147], [2.975, 5.122, 4.191], [7.389, 10.983, 13.819], [9.05, 8.746, 4.725], [6.854, 0.82, 0.387], [2.646, 0.408, 9.549], [8.728, 6.271, 2.132], [12.925, 3.914, 3.647], [8.755, 11.26, 10.13], [1.376, 10.352, 1.235], [0.413, 7.374, 2.813], [9.739, 8.064, 8.141], [7.679, 1.185, 10.171], [3.892, 12.954, 6.017]], "Te": [[12.536, 11.263, 8.907], [13.585, 6.201, 7.124], [8.986, 7.596, 12.146], [12.762, 1.621, 12.987], [8.261, 12.814, 6.927], [4.861, 8.295, 1.903], [5.121, 11.313, 9.092], [0.651, 11.14, 4.41], [0.508, 9.363, 9.718], [6.397, 9.831, 7.184], [10.943, 9.839, 1.13], [2.078, 10.289, 12.651], [4.526, 9.59, 5.129], [3.048, 0.147, 0.567], [3.83, 6.759, 7.778], [8.958, 12.546, 3.023], [0.786, 1.931, 6.204], [13.354, 7.631, 12.876], [11.945, 5.5, 0.024], [5.241, 9.346, 11.134], [11.363, 0.577, 8.57], [1.18, 4.136, 10.239], [13.367, 13.272, 3.061], [4.233, 12.005, 12.921], [9.95, 2.574, 1.872], [5.516, 4.048, 1.587], [13.383, 12.859, 12.651], [6.292, 11.701, 3.37], [7.008, 5.344, 9.072], [4.552, 2.958, 7.442], [5.521, 7.162, 13.424], [9.859, 4.771, 5.821], [6.536, 1.92, 4.533], [2.797, 6.519, 10.242], [1.817, 4.166, 0.606], [10.237, 1.174, 11.665], [2.223, 8.559, 6.426], [12.421, 9.643, 5.248]]}}, "run_times": ["a learned potential's quench at 0.5 K/ps in LAMMPS, 4 melts to a run, 4 runs (399 to 401 atoms): 6,162 to 6,342 s each on 4 vCPUs (AMD EPYC).", "a learned potential's quench of 6 small cells in LAMMPS (82 atoms): 217 s on 4 vCPUs (AMD EPYC).", "r²SCAN-D3 relaxation, 6 runs (79 to 82 atoms): 153 to 614 s each on 16 vCPUs (Intel Xeon).", "r²SCAN-D3 single point, 6 runs (79 to 82 atoms): 12 to 32 s each on 16 vCPUs (Intel Xeon).", "HSE06 single point, 6 runs (79 to 82 atoms): 40 to 104 s each on 16 vCPUs (AMD EPYC, Intel Xeon)."]}